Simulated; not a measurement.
{"property": "how strain changes a point defect's energies", "host": "hexagonal La2O3", "formula": "La2O3", "defect": "Y on a site of La", "symbol": "Y_La", "method": "Plane-wave PAW DFT, in a supercell of 120 sites with one k-point away from Γ, Gaussian smearing of 0.01 eV and no symmetry, at 0 K and without vibrations, dispersion or spin–orbit coupling. Each charge starts from its own lowest site, structure and spin, which a search of many sites, rebonded shapes and random moves had found in r²SCAN and HSE06, without strain and with an older build. At the charge -1 the start is instead a lower state that another HSE06 run had found. HSE06 relaxed the atoms to 0.005 eV/Å without strain, and to 0.01 at each strain of the series. DD-r²SCAN, r²SCAN and HSEsol each moved the atoms again, without strain. Each method has its own lattice and elastic constants, and its cutoff's middle is 510 eV in HSE06, 570 eV in DD-r²SCAN, 570 eV in r²SCAN and 570 eV in HSEsol. DD-r²SCAN is a dielectric-dependent global hybrid on r²SCAN, whose 22.5% of exact exchange is the inverse of r²SCAN's optical permittivity. Each relaxed cell was searched for lower electronic states, with an open shell's net spin held. A strained one starts from the unstrained structure and magnetic order, so another form may come lower under strain. Dipoles come from the stress less the perfect supercell's, averaged over the defect's own symmetry. Charged formation energies have Kumagai and Oba's correction, with r²SCAN's static permittivity and its slope in the strain. Their dipoles take the band edge's own slope, in place of the program's estimated offset.", "known_error": "Against measurements, and as a share of their mean size, HSE06 missed the volumes of 12 dopants in Si, Ge, GaAs and diamond by 20% on average, the pressure shifts of 16 levels in Si, Ge, GaAs and InP by 19%, and the traceless dipoles of 6 defects in Si and diamond by 26%, with every clear sign right. Most of those levels' shifts are largely the band's own. No other host was checked, and so no oxide or nitride.", "definitions": "Strain and stress are positive in tension. The conventional cell's a lies along x and its b in the plane of x and y, and tensors are listed as xx, yy, zz, yz, xz and xy. The elastic dipole is minus the formation energy's slope in the strain, with the atoms' chemical potentials fixed. The relaxation volume is that energy's slope in the pressure, where 1 Å³ is 6.24 meV/GPa. It's the crystal's change of volume at a fixed number of sites. An atom's listed neighbours are only its nearest, and may leave out bonds that are over about a tenth longer. A charged defect's values depend on where its electrons go, and have the Fermi level tied to the valence band's top unless they name the conduction band. Where a strain splits either edge, dipoles and slopes take its mean, while the series takes the highest valence state and the lowest conduction one. In this host two valleys of the valence band's top are nearly level, so its slope is a blend of theirs. Under biaxial strain the crystal is a film on the named plane with a free face, and under uniaxial stress a bar along the named direction with free sides, both by linear elasticity. Slopes are for the printed orientation under each equivalent plane or direction. The series takes at each sign the one that lowers the energy most, as if the defect could turn. Each charge is oriented and turned by itself, so the difference of two charges' printed slopes needn't be a level's. The values hold only for the printed form and its copies under the host's symmetry. Any form on an unlike site or along an unlike bond wasn't strained, though it can lie close in energy and have slopes of the other sign.", "notes": ["With no defect this host traps an electron nearly as deeply in HSE06, so the charge -1 is mostly the host's own polaron.", "All the methods share a supercell and k-point that needn't have the host's symmetry. Where an unpaired electron has nearly equal orbitals to choose from, that can pick one or turn the dipole.", "r²SCAN has no value for the charge +1, since a carrier spread over the supercell.", "At a biaxial strain of -2% in HSE06, the charge +1 may have changed its form, as an atom moved 0.64 Å.", "In HSE06 the charge -1 has a carrier that lies among a few La atoms to one side of the defect, so its dipole may depend on the supercell."], "host_crystal": {"space_group": "P-3m1", "a_b_c_Å": {"HSE06": [3.919, 3.919, 6.139], "DD-r²SCAN": [3.923, 3.923, 6.111], "r²SCAN": [3.935, 3.935, 6.127], "HSEsol": [3.898, 3.898, 6.042]}, "volume_per_atom_Å3": {"HSE06": 16.33, "DD-r²SCAN": 16.29, "r²SCAN": 16.43, "HSEsol": 15.9}, "bulk_modulus_GPa": {"HSE06": 117, "DD-r²SCAN": 121, "r²SCAN": 116, "HSEsol": 123}, "elastic_constants_in_HSE06_GPa": {"C11": 215, "C12": 127, "C13": 83, "C14": 35, "C24": -35, "C33": 138, "C44": 63, "C56": 35, "C66": 44}, "band_gap_eV": {"HSE06": 5.28, "DD-r²SCAN": 6.05, "r²SCAN": 4.23, "HSEsol": 5.18}, "gap_under_pressure_meV_per_GPa": {"HSE06": 5.2, "DD-r²SCAN": 3.0, "r²SCAN": 1.8, "HSEsol": 0.9}, "dipole_to_add_per_unit_charge_for_the_conduction_band_in_HSE06_eV": [3.6, 3.6, -1.3, 0.0, 0.0, 0.0]}, "states": [{"charge": 1, "net_spin_μB": 1, "structure_in_HSE06": {"point_group_within_0.04_Å": "1", "in_words": "One Y has 4 O at 2.21 to 2.28 Å and 2 O at 2.46 to 2.48 Å, and lies 0.19 Å from a site of La, which in the perfect crystal has 7 neighbours at a mean 2.53 Å. The host's other largest moves are O by 0.40 Å and O by 0.36 Å. The largest moments, in μB, are 0.60 on O and 0.33 on O.", "nearest_atoms_Å": ["Y 0.00 0.00 0.00", "O -1.78 1.17 -0.57", "O 0.16 -2.14 -0.54", "O 1.90 1.17 -0.27", "O 0.14 0.06 -2.28", "O -1.66 -0.96 1.54", "O 0.33 2.02 1.41"]}, "Bader_charges_and_volumes_in_HSE06": "Y +2.23 e and 13.0 Å³; the perfect host's La +2.13 e and 18.6 Å³; the perfect host's O -1.42 e and 14.8 Å³", "elastic_dipole_eV": {"HSE06": [-3.1, -1.5, -1.8, -1.5, 2.5, 1.5], "DD-r²SCAN": [-4.0, -1.8, -2.7, -0.7, 1.4, 1.2], "HSEsol": [-3.3, -1.3, -2.8, -1.3, 2.5, 1.6]}, "relaxation_volume_Å3": {"HSE06": -2.8, "DD-r²SCAN": -3.7, "HSEsol": -3.4}, "relaxation_volume_with_the_Fermi_level_at_the_conduction_band_Å3": {"HSE06": -1.9, "DD-r²SCAN": -3.3, "HSEsol": -3.2}, "slopes_of_the_formation_energy": {"meV_per_%_of_biaxial_strain": {"(0 0 1)": {"HSE06": 24, "DD-r²SCAN": 24, "HSEsol": 10}}, "meV_per_%_of_strain_under_uniaxial_stress": {"[1 0 0]": {"HSE06": 4, "DD-r²SCAN": 16, "HSEsol": 8}, "[1 1 0]": {"HSE06": 3, "DD-r²SCAN": -9, "HSEsol": -7}, "[0 1 0]": {"HSE06": 6, "DD-r²SCAN": 6, "HSEsol": 6}}}}, {"charge": 0, "net_spin_μB": 0, "structure_in_HSE06": {"point_group_within_0.1_Å": "3m", "in_words": "One Y has 4 O at 2.24 to 2.32 Å and 3 O at 2.67 to 2.69 Å, and lies on a site of La, which in the perfect crystal has 7 neighbours at a mean 2.53 Å.", "nearest_atoms_Å": ["Y 0.00 0.00 0.00", "O 1.88 1.09 -0.56", "O 0.00 -2.17 -0.56", "O -1.88 1.09 -0.56", "O 0.00 0.00 -2.32", "O 1.86 -1.07 1.59", "O -1.86 -1.07 1.59", "O 0.00 2.17 1.59"]}, "Bader_charges_and_volumes_in_HSE06": "Y +2.23 e and 13.3 Å³", "elastic_dipole_eV": {"HSE06": [-6.3, -6.3, -4.4, 0.0, 0.0, 0.0], "DD-r²SCAN": [-6.8, -6.8, -4.6, 0.0, 0.0, 0.0], "r²SCAN": [-6.5, -6.5, -4.4, 0.0, 0.0, 0.0], "HSEsol": [-6.7, -6.7, -4.5, 0.0, 0.0, 0.0]}, "relaxation_volume_Å3": {"HSE06": -7.0, "DD-r²SCAN": -7.2, "r²SCAN": -7.2, "HSEsol": -6.9}, "slopes_of_the_formation_energy": {"meV_per_%_of_biaxial_strain": {"(0 0 1)": {"HSE06": 74, "DD-r²SCAN": 77, "r²SCAN": 72, "HSEsol": 76}}, "meV_per_%_of_strain_under_uniaxial_stress": {"[1 0 0], [1 1 0], [0 1 0]": {"HSE06": 13, "DD-r²SCAN": 15, "r²SCAN": 14, "HSEsol": 15}}}}, {"charge": -1, "net_spin_μB": 1, "structure_in_HSE06": {"point_group_within_0.04_Å": "1", "in_words": "One Y has 4 O at 2.20 to 2.34 Å and 3 O at 2.60 to 2.75 Å, and lies on a site of La, which in the perfect crystal has 7 neighbours at a mean 2.53 Å.", "nearest_atoms_Å": ["Y 0.00 0.00 0.00", "O 1.86 1.05 -0.53", "O -1.84 1.11 -0.57", "O 0.05 -2.16 -0.57", "O 0.05 0.02 -2.34", "O -1.80 -1.04 1.56", "O 0.02 2.16 1.60", "O 1.93 -1.10 1.63"]}, "elastic_dipole_eV": {"HSE06": [-2.3, -2.1, -3.5, 0.1, 0.2, -0.2], "DD-r²SCAN": [-2.7, -2.5, -4.0, 0.1, 0.1, -0.2], "r²SCAN": [-2.1, -2.0, -4.5, 0.1, 0.1, -0.1], "HSEsol": [-3.6, -3.4, -3.8, 0.1, 0.1, -0.2]}, "relaxation_volume_Å3": {"HSE06": -4.1, "DD-r²SCAN": -4.7, "r²SCAN": -5.0, "HSEsol": -4.8}, "relaxation_volume_with_the_Fermi_level_at_the_conduction_band_Å3": {"HSE06": -4.9, "DD-r²SCAN": -5.1, "r²SCAN": -5.3, "HSEsol": -5.0}, "slopes_of_the_formation_energy": {"meV_per_%_of_biaxial_strain": {"(0 0 1)": {"HSE06": 1, "DD-r²SCAN": 0, "r²SCAN": -16, "HSEsol": 20}}, "meV_per_%_of_strain_under_uniaxial_stress": {"[1 0 0], [1 1 0]": {"HSE06": 3, "DD-r²SCAN": 2, "r²SCAN": -1, "HSEsol": 6}, "[0 1 0]": {"HSE06": -5, "DD-r²SCAN": -4, "r²SCAN": -7, "HSEsol": 0}}}}], "levels": [{"transition": "(+1/0)", "above_the_valence_band_eV": {"HSE06": 0.45, "DD-r²SCAN": 0.89, "HSEsol": 0.35}, "growth_of_its_distance_from_the_valence_band_meV_per_GPa": {"HSE06": -27, "DD-r²SCAN": -22, "HSEsol": -22}, "growth_of_its_distance_from_the_conduction_band_meV_per_GPa": {"HSE06": 32, "DD-r²SCAN": 25, "HSEsol": 23}}, {"transition": "(0/-1)", "above_the_valence_band_eV": {"HSE06": 5.0, "DD-r²SCAN": 5.51, "r²SCAN": 4.19, "HSEsol": 5.0}, "growth_of_its_distance_from_the_valence_band_meV_per_GPa": {"HSE06": 18, "DD-r²SCAN": 16, "r²SCAN": 14, "HSEsol": 13}, "growth_of_its_distance_from_the_conduction_band_meV_per_GPa": {"HSE06": -13, "DD-r²SCAN": -13, "r²SCAN": -12, "HSEsol": -12}}], "agreement_of_the_methods": "Each of the defect's volumes and slopes has 3 to 4 methods. Of the 15 that aren't close to zero, they differ on the sign of 2 (the uniaxial slope for the charge +1 on [1 1 0] and the biaxial slope for the charge -1 on (0 0 1)), and their range is a median 26% of the largest size. They agree on the order of the charges' volumes.", "series_in_HSE06": {"hydrostatic_pressure": {"volume_change_%": [-1.5, 0.0, 1.5], "pressure_GPa": [1.81, 0.0, -1.7], "band_gap_eV": [5.284, 5.28, 5.272], "charge_+1": {"change_in_formation_energy_meV": [-33, 0, 22], "the_same_at_the_conduction_band_meV": [-29, 0, 15], "mean_distance_from_Y_to_its_5_nearest_O_Å": [2.278, 2.281, 2.285]}, "charge_0": {"change_in_formation_energy_meV": [-79, 0, 75], "mean_distance_from_Y_to_its_4_nearest_O_Å": [2.252, 2.258, 2.264]}, "charge_-1": {"change_in_formation_energy_meV": [-52, 0, 43], "mean_distance_from_Y_to_its_4_nearest_O_Å": [2.242, 2.248, 2.255]}, "(+1/0)_above_the_valence_band_eV": [0.4, 0.446, 0.498], "(0/-1)_above_the_valence_band_eV": [5.024, 4.997, 4.965]}, "biaxial_strain_on_(0 0 1)": {"strain_%": [-2.0, -1.0, 0.0, 1.0, 2.0], "stress_GPa": [-5.24, -2.52, 0.0, 2.3, 4.39], "volume_change_per_unit_strain": 0.79, "band_gap_eV": [5.377, 5.353, 5.28, 5.163, 5.05], "rise_of_the_valence_top_beyond_its_mean_slope_meV": [62, 15, 0, 29, 56], "charge_+1": {"change_in_formation_energy_meV": [-26, -16, 0, 47, 79], "the_same_at_the_conduction_band_meV": [71, 58, 0, -69, -151], "mean_distance_from_Y_to_its_5_nearest_O_Å": [2.247, 2.274, 2.281, 2.287, 2.292]}, "charge_0": {"change_in_formation_energy_meV": [-163, -78, 0, 70, 126], "mean_distance_from_Y_to_its_4_nearest_O_Å": [2.245, 2.251, 2.258, 2.271, 2.289]}, "charge_-1": {"change_in_formation_energy_meV": [-78, -20, 0, -32, -76], "mean_distance_from_Y_to_its_4_nearest_O_Å": [2.241, 2.243, 2.248, 2.257, 2.272]}, "(+1/0)_above_the_valence_band_eV": [0.309, 0.383, 0.446, 0.468, 0.493], "(0/-1)_above_the_valence_band_eV": [5.081, 5.054, 4.997, 4.895, 4.795]}, "uniaxial_stress_along_[1 0 0]_unless_another_is_named": {"strain_%": [-1.0, 0.0, 1.0], "stress_GPa": [-0.83, 0.0, 0.81], "volume_change_per_unit_strain": 0.13, "band_gap_eV": [5.257, 5.28, 5.249], "rise_of_the_valence_top_beyond_its_mean_slope_meV": [35, 0, 14], "charge_+1": {"direction": ["[0 1 0]", null, "[1 1 0]"], "change_in_formation_energy_meV": [27, 0, 12], "the_same_at_the_conduction_band_meV": [4, 0, -18], "mean_distance_from_Y_to_its_5_nearest_O_Å": [2.284, 2.281, 2.289]}, "charge_0": {"change_in_formation_energy_meV": [-18, 0, 9], "mean_distance_from_Y_to_its_4_nearest_O_Å": [2.254, 2.258, 2.257]}, "charge_-1": {"direction": ["[1 0 0]", null, "[0 1 0]"], "change_in_formation_energy_meV": [-46, 0, -24], "mean_distance_from_Y_to_its_4_nearest_O_Å": [2.243, 2.248, 2.243]}, "(+1/0)_above_the_valence_band_eV": [0.401, 0.446, 0.442], "(0/-1)_above_the_valence_band_eV": [4.969, 4.997, 4.963]}}, "run_times": ["HSE06 relaxation and search for lower states of the perfect supercell, in the DFT code (120 atoms): 48 s on one H200.", "HSE06 relaxation and search for lower states, in the DFT code, 2 runs (120 atoms): 39 to 60 s each on one H200.", "HSE06 relaxations and searches for lower states under strain of the perfect supercell, in the DFT code, 5 runs (120 atoms): 47 to 87 s each on one H200.", "HSE06 relaxations and searches for lower states under strain, in the DFT code, 2 runs (120 atoms): 221 to 227 s each on one H200.", "HSE06 relaxation and search for lower states, in the DFT code (120 atoms): 37 s on one H100.", "HSE06 relaxations and searches for lower states under strain, in the DFT code (120 atoms): 224 s on one H100.", "DD-r²SCAN relaxation and search for lower states of the perfect supercell, in the DFT code (120 atoms): 39 s on one H200.", "DD-r²SCAN relaxation and search for lower states, in the DFT code, 2 runs (120 atoms): 38 to 84 s each on one H200.", "DD-r²SCAN relaxation and search for lower states, in the DFT code (120 atoms): 45 s on one H100.", "r²SCAN relaxation and search for lower states of the perfect supercell, in the DFT code (120 atoms): 177 s on 8 vCPUs (AMD EPYC).", "r²SCAN relaxation and search for lower states, in the DFT code, 3 runs (120 atoms): 287 to 677 s each on 8 vCPUs (AMD EPYC 9755, Intel Xeon).", "HSEsol relaxation and search for lower states of the perfect supercell, in the DFT code (120 atoms): 39 s on one H200.", "HSEsol relaxation and search for lower states, in the DFT code, 2 runs (120 atoms): 40 to 54 s each on one H200.", "HSEsol relaxation and search for lower states, in the DFT code (120 atoms): 71 s on one H100."]}